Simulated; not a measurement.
{"series": "Adsorption of compounds of Al on TiN(111), with a full layer of O in the places of the next N", "what_changes": "the ligands", "about": "These values are gathered from the members' own records, and the series may have further members that aren't given here. A pair of members is compared in the methods that have both. The methods disagree on it if two put it in opposite orders, each by more than any stated margin, and it's otherwise too close to tell if one is within that margin. Signs are counted likewise. A percentage is null where the mean size is within the margin. Agreement between methods doesn't show that they're right.", "quantities": [{"quantity": "adsorption energy, in eV", "methods_and_checks": ["Plane-wave PAW DFT, with one adsorbate in a periodic slab's cell. A learned potential proposed the poses, r²SCAN+rVV10 relaxed the best, and the other functionals took its lowest structure, which they relaxed again on metals and left as it was elsewhere, so another form may be lower in them. Each value is for the lowest structure found in which the adsorbate stays whole, counted from the clean slab and the free adsorbate, and is negative for binding. A member that reacted in every start, or in effect in its lowest structure, is missing. Reactions weren't searched for and no barrier was calculated, so a member with no remark on a lower product may be only metastable too. Members can also differ in their cell, as each one's coverage shows, and unlike surfaces in their slab's thickness and in how fully they're ended."], "members": [{"member": "AlCl3", "note": "1.1 per nm²; Cl bonded to the surface's Ti at 2.35 Å, with 3 Ti–N bonds of the slab opened; counted from the monomer, though its vapour can be largely dimers; its class is unchecked against measurements", "rev-vdW-DF2": -1.33, "vdW-DF2": -1.89}, {"member": "AlMe2Cl", "note": "1.1 per nm²; Cl bonded to the surface's Ti at 2.29 Å, with 1 Al–Cl bond much stretched, with 3 Ti–N bonds of the slab opened; counted from the monomer, though its vapour can be largely dimers; its class is unchecked against measurements; its own record has a doubt"}, {"member": "AlMe3", "note": "1.1 per nm²; C bonded to the surface's Ti at 2.14 Å, with 3 Ti–N bonds of the slab opened; counted from the monomer, though its vapour can be largely dimers; the search also met a lower product of a reaction, at -1.63 eV in r²SCAN+rVV10; its class is unchecked against measurements", "r²SCAN+rVV10": -1.1, "rev-vdW-DF2": -0.91}, {"member": "AlMe2(OiPr)", "note": "1.1 per nm²; O bonded to the surface's Ti at 1.95 Å, with 3 Ti–N bonds of the slab opened; counted from the monomer, though its vapour can be largely dimers; its class is unchecked against measurements", "r²SCAN+rVV10": -2.19, "rev-vdW-DF2": -1.88, "vdW-DF2": -2.35}, {"member": "AlEt3", "note": "1.1 per nm²; C bonded to the surface's Ti at 2.15 Å, with 3 Ti–N bonds of the slab opened; counted from the monomer, though its vapour can be largely dimers; its class is unchecked against measurements", "r²SCAN+rVV10": -1.24, "rev-vdW-DF2": -1.02}]}]}